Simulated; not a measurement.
{"formula": "FrCuO2", "space_group": "Cmcm", "property": "effective masses", "method": {"name": "r²SCAN without spin–orbit coupling or phonons, as the bare bands' conductivity masses, averaged over each edge's carriers at 300 K", "program": "The DFT code and BoltzTraP2 26.3.1", "known_error": "We have no test on the edges of a gap that may lie between d levels, whose masses depend strongly on the functional."}, "notes": ["A carrier's mass is the harmonic mean over directions.", "The distance to the next band is the least at one k-point, among the states within 0.1 eV of the edge.", "Spin–orbit coupling on its heavy atoms can change the masses markedly.", "Coordinates of k are in the reciprocal axes of the conventional cell.", "The remaining notes are on the crystal's structure and ground state.", "Nearly all the compounds of Fr from which the hull is built are copies of like elements' compounds, so a missing competing phase is likelier than usual.", "In our tests on oxides and fluorides of Cu or Ag that is beyond divalent, the gap in r²SCAN was typically 45 to 65% narrower than HSE06's, which may itself be too wide."], "caution": "Some of these results are doubtful; see the notes after them.", "structure": {"cell": {"a": 5.568, "b": 12.168, "c": 5.422}, "sites": [["Fr", "4c", 0, 0.1804, 0.25], ["Cu", "4c", 0, 0.4985, 0.25], ["O", "8f", 0, 0.4003, 0.5028]], "relaxed_in": "r²SCAN", "starting_structure": "a guess, made by putting other elements into another crystal's structure, with its cell estimated from like compounds, by learned potentials and a fit to DFT's volumes"}, "values": {"electron_mass_mₑ": 2.2, "electron_masses_by_direction_mₑ": {"along c": 0.82, "along a": 8.2, "along b": 33}, "electron_density_of_states_mass_mₑ": 7.8, "effective_density_of_conduction_states_at_300_K_per_cm3": 5.5e+20, "conduction_bottom_at": "near k = (0, 0, 0.44)", "distance_to_the_next_conduction_band_eV": 0.0, "hole_mass_mₑ": 2.8, "hole_masses_by_direction_mₑ": {"along c": 1.5, "along a": 4.1, "along b": 6.8}, "hole_density_of_states_mass_mₑ": 5.7, "effective_density_of_valence_states_at_300_K_per_cm3": 3.4e+20, "valence_top_at": "Γ", "distance_to_the_next_valence_band_eV": 0.02}, "ground_state": {"method": "r²SCAN", "program": "dft", "energy_above_hull_meV_per_atom": 0, "magnetic_order": "none"}, "notes_on_the_results": {"notes": ["HSE06 puts the conduction bottom at zone-boundary point k = (0, 1, 0.5), so the electrons' masses may differ from these.", "The gap of these bands, 1.34 eV, is well under HSE06's with spin–orbit coupling, 2.93, but HSE06 can overstate the gaps of such compounds, so either may be the nearer."]}, "run_times": {"this_property": ["r²SCAN single point with band energies, 2 runs (8 atoms, 48 k-points): 12 s (bands at 1 k-point) and 22 s (bands at 62 k-points) on 4 vCPUs (Intel Xeon).", "r²SCAN single point with band energies, 5 runs (8 atoms, 48 k-points): from 9 s to 19 s (both of those: bands at 320 k-points) on 16 vCPUs, summing to 63 s.", "BoltzTraP2, band interpolation and Boltzmann transport (8 atoms, 4 bands, 798 irreducible k-points): 30 s on 4 vCPUs (AMD EPYC).", "Together these used 21 vCPU-minutes."]}}